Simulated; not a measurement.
{"series": "Thermal ALD from RuCp2 and N2H4", "what_changes": "the film or its face", "about": "These values are gathered from the members' own records, and the series may have further members that aren't given here. A pair of members is compared in the methods that have both. The methods disagree on it if two put it in opposite orders, each by more than any stated margin, and it's otherwise too close to tell if one is within that margin. Signs are counted likewise. A percentage is null where the mean size is within the margin. Agreement between methods doesn't show that they're right.", "quantities": [{"quantity": "the lowest temperature at which the film grows, limited or not, in K", "methods_and_checks": ["Our own mean-field simulations of thermal ALD on one face of the film, every 25 °C from 50 to 650 °C, with rate constants from plane-wave DFT: rev-vdW-DF2's structures and vibrations, and each functional's single points. Doses are 10 Pa of the precursor for 2 s and 100 Pa of each co-reactant for 10 s. optB88-vdW is close kin to rev-vdW-DF2, and RPBE has no dispersion, which can give a molecule a false barrier to landing. The model has only the film's own surface and buries free carbon only where a quantity says so, so it can miss the decomposition that ends a real window. It assumes that by-products never return, so that an uphill cycle can run, that a dose of Si or B limits itself, and that just one layer of a compound film can react in a cycle, and mixes freely. It also assumes that H and a co-reactant's own species don't crowd the precursor's, though in DFT's layers they do. Many windows rest on that, so a note gives rev-vdW-DF2's value with shared crowding where it differs. Each cycle has its own list of steps, whose choice can change a carbon-bearing precursor's growth hundreds of times, and decide whether there is any. A full layer can jam, since a step's products need their whole size in it, which can give a false lack of growth. Growth can be very sensitive to those sizes: making one residue 7% smaller cut one cycle's a hundredfold, and giving fragments that differ only in H their own sizes, in place of one, moved some onsets by over 200 K, in several functionals alike. Growth counts as the film's where it's near its composition, the precursor doesn't go on depositing with its residues, and no one foreign solid stays favoured, with over one atom a nm² of its foreign elements on the face, through all the doses (in unlimited growth, the precursor's) of the last cycle, or of most of the last ones where they swing. One usually is after some dose, so a real film may be impure. Growth doesn't count as self-limited where a longer dose of the precursor, or of a co-reactant with Al or Zn, was found to raise the deposit steeply, to several layers. All four functionals put every checked deposition from a halide, a carbonyl or RuO4 too far uphill, by about half of its enthalpy's mean size, so a lack of growth, or etching, may be false even where they agree. This model missed our pass mark against published processes (70% of each outcome right, and temperatures within 50 K, better than guessing their median and 75% in order). So did an earlier version, whose cases guided its changes. It ran at its own doses, on flat faces, and is fitted to no case, but wasn't built blind to any. Growth counted, self-limited or not, at any temperature that the paper tried, unless one foreign solid stayed favoured. The figures are rev-vdW-DF2's. Its new cases are too few for a pass. Of 6 processes that grew the metal, it grew it in 3, but all of those are just old cases with one more dose. In 6 that grew an oxide or a nitride, it grew no metal, but nothing else either. For 7 precursors, its temperatures of decomposition were a mean 219 K from the published ones (42% of the absolute temperature; +162 K with its sign), or 120 K (23%; +40 K) if their carbon can become graphite, against 85 K for guessing their median. Many of the published ones are only upper bounds, and one is disputed. On the old cases, which are no test of the changes, it grew the metal in 19 of the 24 that did (RPBE in 4, and rev-vdW-DF2 in 2 if every adsorbate crowds every other), and wrongly in 3 of the 11 that didn't. It was off by 78 K (16%; +58 K) in 18 lowest reported temperatures of growth, against 47 K for guessing, and by 267 K (50%; +255 K) in 8 of decomposition, or 126 K (24%; +37 K) with graphite, against 86 K. Temperatures outside 50 to 650 °C count as those ends, and without graphite 9 of the 15 precursors didn't decompose below 650 °C. Most of the processes that grew the metal burn the ligands of Ru, Rh or Ir, and none confirms the model's growth from a chloride, or of a silicide or an aluminide. The model also missed our pass mark on published processes for Co, Cu, Ni, Pt, W and four nitrides, with no silicide or aluminide among them. They were listed beforehand, but the model was then changed after runs on closely related cycles, and a few weren't calculated. In rev-vdW-DF2 it grew the metal in 13 of 15 that did (7 if every adsorbate crowds every other, and 4 in RPBE), though two of those were only a Cu precursor's own decomposition. The count stayed at 13 until more of nitrogen's steps were added, which made it 14, but that came after these results had been seen, so the gain is no test. It grew the metal in just 2 of 12 more that had been set aside as poorer tests. It grew a conducting nitride in 2 of 10 that did, and only from 450 °C. Of 28 that gave an oxide, another nitride or nothing, it wrongly grew the conductor in 11 (4 with that crowding), and nothing in 14. With O₂ or O₃ as the only co-reactant, all 12 processes of Co, Cu, Ni and W really gave oxides, but it gave the metal in 7. It was off by a mean 122 K (23% of the absolute temperature; +89 K with its sign) in 11 lowest reported temperatures of growth, most of all on the nitrides, against 79 K for guessing their median. In 11 temperatures of decomposition, many only bounds and none on Cu or Ni, it was off by 264 K (51%; +264 K), or 135 K (26%; +84 K) with graphite, against 66 K. Those figures count as 650 °C the 2 that didn't grow below that, and the 7 that didn't decompose (1 with graphite)."], "members": [{"member": "Ru(0001)", "note": "None up to 923 K in RPBE. With shared crowding, 823 K. The cycles already deposit from 698 K in rev-vdW-DF2 (solid C), 723 K in r²SCAN+rVV10 (solid C) and 623 K in optB88-vdW (solid C), and only the favouring of that solid keeps this from counting. How much of it would form wasn't calculated. The precursor's carbon has no sink in the model's main runs, so any that stays shuts the face, and limits the growth by assumption. A lack of deposition by the precursor alone, or a window's upper end, is therefore no sign that it's stable. In the other limit, if its carbon can also become graphite with no barrier, which may be too easy, the precursor alone first goes on depositing at 375 °C in rev-vdW-DF2. Only bare C atoms and chains become graphite, so any other fragments can jam the face, and delay that by over 100 K. At 375 to 400 and 450 °C in rev-vdW-DF2; 500 °C in r²SCAN+rVV10; 350 to 400 °C in optB88-vdW the cycles don't settle, but swing, and their mean is given. Such swings need the model's uniform layer, and may not be real.", "rev-vdW-DF2": 723.0, "r²SCAN+rVV10": 773.0, "optB88-vdW": 673.0}, {"member": "Ru(10-11)", "note": "None up to 923 K in RPBE. With shared crowding, 748 K. The cycles already deposit from 648 K in optB88-vdW (solid C), and only the favouring of that solid keeps this from counting. How much of it would form wasn't calculated. At 400 °C rev-vdW-DF2 favours solid C after RuCp2, by 0.86 eV an atom. The model keeps such atoms on top, for another dose to remove, so a real film may be less pure, or that solid. The precursor's carbon has no sink in the model's main runs, so any that stays shuts the face, and limits the growth by assumption. A lack of deposition by the precursor alone, or a window's upper end, is therefore no sign that it's stable. In the other limit, if its carbon can also become graphite with no barrier, which may be too easy, the precursor alone first goes on depositing at 325 °C in rev-vdW-DF2. Only bare C atoms and chains become graphite, so any other fragments can jam the face, and delay that by over 100 K.", "rev-vdW-DF2": 648.0, "r²SCAN+rVV10": 673.0, "optB88-vdW": 673.0}, {"member": "Ru(10-15)", "note": "With shared crowding, 773 K. The cycles already deposit from 698 K in r²SCAN+rVV10 (solid C) and 648 K in optB88-vdW (solid C), and only the favouring of that solid keeps this from counting. How much of it would form wasn't calculated. At 425 °C rev-vdW-DF2 favours solid C after RuCp2, by 0.49 eV an atom. The model keeps such atoms on top, for another dose to remove, so a real film may be less pure, or that solid. In the model all sites are alike, and each fragment and top has the best place that was found, so on this face every site can act as the step's edge, and the terraces have no paths of their own. As the precursor lands, a ligand already lets go of much of its hold on the metal, so its binding includes that, and its first barriers aren't those of the whole molecule. Whether a search finds such a form is partly chance, and can make similar precursors' binding differ by over 2 eV. The precursor's carbon has no sink in the model's main runs, so any that stays shuts the face, and limits the growth by assumption. A lack of deposition by the precursor alone, or a window's upper end, is therefore no sign that it's stable. In the other limit, if its carbon can also become graphite with no barrier, which may be too easy, the precursor alone first goes on depositing at 300 °C in rev-vdW-DF2. Only bare C atoms and chains become graphite, so any other fragments can jam the face, and delay that by over 100 K.", "rev-vdW-DF2": 698.0, "r²SCAN+rVV10": 723.0, "optB88-vdW": 698.0, "RPBE": 698.0}], "agreement": {"margin": 25.0, "all methods but RPBE": {"on_each_member's_sign": {"agree": 3, "disagree": 0}, "on_each_pair's_order": {"agree": 0, "disagree": 0, "too_close_to_tell": 3}}, "all methods": {"on_each_member's_sign": {"agree": 3, "disagree": 0}, "on_each_pair's_order": {"agree": 0, "disagree": 0, "too_close_to_tell": 3}}, "r²SCAN+rVV10 against rev-vdW-DF2": {"on_each_member's_sign": {"agree": 3, "disagree": 0}, "on_each_pair's_order": {"agree": 2, "disagree": 0, "too_close_to_tell": 1}, "mean_difference": 33.3, "mean_absolute_difference_as_percent_of_the_mean_size": 4.8, "mean_absolute_difference_in_changes_between_members_as_percent_of_their_mean_size": 33.3}, "optB88-vdW against rev-vdW-DF2": {"on_each_member's_sign": {"agree": 3, "disagree": 0}, "on_each_pair's_order": {"agree": 0, "disagree": 0, "too_close_to_tell": 3}, "mean_difference": -8.33, "mean_absolute_difference_as_percent_of_the_mean_size": 3.6, "mean_absolute_difference_in_changes_between_members_as_percent_of_their_mean_size": 100.0}}}, {"quantity": "the lowest temperature at which one dose of the precursor by itself leaves a C atom a nm² in broken ligands, in K", "methods_and_checks": ["Our own mean-field simulations of thermal ALD on one face of the film, every 25 °C from 50 to 650 °C, with rate constants from plane-wave DFT: rev-vdW-DF2's structures and vibrations, and each functional's single points. Doses are 10 Pa of the precursor for 2 s and 100 Pa of each co-reactant for 10 s. optB88-vdW is close kin to rev-vdW-DF2, and RPBE has no dispersion, which can give a molecule a false barrier to landing. The model has only the film's own surface and buries free carbon only where a quantity says so, so it can miss the decomposition that ends a real window. It assumes that by-products never return, so that an uphill cycle can run, that a dose of Si or B limits itself, and that just one layer of a compound film can react in a cycle, and mixes freely. It also assumes that H and a co-reactant's own species don't crowd the precursor's, though in DFT's layers they do. Many windows rest on that, so a note gives rev-vdW-DF2's value with shared crowding where it differs. Each cycle has its own list of steps, whose choice can change a carbon-bearing precursor's growth hundreds of times, and decide whether there is any. A full layer can jam, since a step's products need their whole size in it, which can give a false lack of growth. Growth can be very sensitive to those sizes: making one residue 7% smaller cut one cycle's a hundredfold, and giving fragments that differ only in H their own sizes, in place of one, moved some onsets by over 200 K, in several functionals alike. Growth counts as the film's where it's near its composition, the precursor doesn't go on depositing with its residues, and no one foreign solid stays favoured, with over one atom a nm² of its foreign elements on the face, through all the doses (in unlimited growth, the precursor's) of the last cycle, or of most of the last ones where they swing. One usually is after some dose, so a real film may be impure. Growth doesn't count as self-limited where a longer dose of the precursor, or of a co-reactant with Al or Zn, was found to raise the deposit steeply, to several layers. All four functionals put every checked deposition from a halide, a carbonyl or RuO4 too far uphill, by about half of its enthalpy's mean size, so a lack of growth, or etching, may be false even where they agree. This model missed our pass mark against published processes (70% of each outcome right, and temperatures within 50 K, better than guessing their median and 75% in order). So did an earlier version, whose cases guided its changes. It ran at its own doses, on flat faces, and is fitted to no case, but wasn't built blind to any. Growth counted, self-limited or not, at any temperature that the paper tried, unless one foreign solid stayed favoured. The figures are rev-vdW-DF2's. Its new cases are too few for a pass. Of 6 processes that grew the metal, it grew it in 3, but all of those are just old cases with one more dose. In 6 that grew an oxide or a nitride, it grew no metal, but nothing else either. For 7 precursors, its temperatures of decomposition were a mean 219 K from the published ones (42% of the absolute temperature; +162 K with its sign), or 120 K (23%; +40 K) if their carbon can become graphite, against 85 K for guessing their median. Many of the published ones are only upper bounds, and one is disputed. On the old cases, which are no test of the changes, it grew the metal in 19 of the 24 that did (RPBE in 4, and rev-vdW-DF2 in 2 if every adsorbate crowds every other), and wrongly in 3 of the 11 that didn't. It was off by 78 K (16%; +58 K) in 18 lowest reported temperatures of growth, against 47 K for guessing, and by 267 K (50%; +255 K) in 8 of decomposition, or 126 K (24%; +37 K) with graphite, against 86 K. Temperatures outside 50 to 650 °C count as those ends, and without graphite 9 of the 15 precursors didn't decompose below 650 °C. Most of the processes that grew the metal burn the ligands of Ru, Rh or Ir, and none confirms the model's growth from a chloride, or of a silicide or an aluminide. The model also missed our pass mark on published processes for Co, Cu, Ni, Pt, W and four nitrides, with no silicide or aluminide among them. They were listed beforehand, but the model was then changed after runs on closely related cycles, and a few weren't calculated. In rev-vdW-DF2 it grew the metal in 13 of 15 that did (7 if every adsorbate crowds every other, and 4 in RPBE), though two of those were only a Cu precursor's own decomposition. The count stayed at 13 until more of nitrogen's steps were added, which made it 14, but that came after these results had been seen, so the gain is no test. It grew the metal in just 2 of 12 more that had been set aside as poorer tests. It grew a conducting nitride in 2 of 10 that did, and only from 450 °C. Of 28 that gave an oxide, another nitride or nothing, it wrongly grew the conductor in 11 (4 with that crowding), and nothing in 14. With O₂ or O₃ as the only co-reactant, all 12 processes of Co, Cu, Ni and W really gave oxides, but it gave the metal in 7. It was off by a mean 122 K (23% of the absolute temperature; +89 K with its sign) in 11 lowest reported temperatures of growth, most of all on the nitrides, against 79 K for guessing their median. In 11 temperatures of decomposition, many only bounds and none on Cu or Ni, it was off by 264 K (51%; +264 K), or 135 K (26%; +84 K) with graphite, against 66 K. Those figures count as 650 °C the 2 that didn't grow below that, and the 7 that didn't decompose (1 with graphite)."], "members": [{"member": "Ru(0001)", "note": "None up to 923 K in RPBE. Perhaps lower in rev-vdW-DF2, r²SCAN+rVV10 and optB88-vdW. The precursor's carbon has no sink in the model's main runs, so any that stays shuts the face, and limits the growth by assumption. A lack of deposition by the precursor alone, or a window's upper end, is therefore no sign that it's stable. In the other limit, if its carbon can also become graphite with no barrier, which may be too easy, the precursor alone first goes on depositing at 375 °C in rev-vdW-DF2. Only bare C atoms and chains become graphite, so any other fragments can jam the face, and delay that by over 100 K.", "rev-vdW-DF2": 323.0, "r²SCAN+rVV10": 323.0, "optB88-vdW": 323.0}, {"member": "Ru(10-11)", "note": "None up to 923 K in RPBE. Perhaps lower in rev-vdW-DF2, r²SCAN+rVV10 and optB88-vdW. The precursor's carbon has no sink in the model's main runs, so any that stays shuts the face, and limits the growth by assumption. A lack of deposition by the precursor alone, or a window's upper end, is therefore no sign that it's stable. In the other limit, if its carbon can also become graphite with no barrier, which may be too easy, the precursor alone first goes on depositing at 325 °C in rev-vdW-DF2. Only bare C atoms and chains become graphite, so any other fragments can jam the face, and delay that by over 100 K.", "rev-vdW-DF2": 323.0, "r²SCAN+rVV10": 323.0, "optB88-vdW": 323.0}, {"member": "Ru(10-15)", "note": "Perhaps lower in rev-vdW-DF2, r²SCAN+rVV10, optB88-vdW and RPBE. In the model all sites are alike, and each fragment and top has the best place that was found, so on this face every site can act as the step's edge, and the terraces have no paths of their own. As the precursor lands, a ligand already lets go of much of its hold on the metal, so its binding includes that, and its first barriers aren't those of the whole molecule. Whether a search finds such a form is partly chance, and can make similar precursors' binding differ by over 2 eV. The precursor's carbon has no sink in the model's main runs, so any that stays shuts the face, and limits the growth by assumption. A lack of deposition by the precursor alone, or a window's upper end, is therefore no sign that it's stable. In the other limit, if its carbon can also become graphite with no barrier, which may be too easy, the precursor alone first goes on depositing at 300 °C in rev-vdW-DF2. Only bare C atoms and chains become graphite, so any other fragments can jam the face, and delay that by over 100 K.", "rev-vdW-DF2": 323.0, "r²SCAN+rVV10": 323.0, "optB88-vdW": 323.0, "RPBE": 323.0}], "agreement": {"margin": 25.0, "all methods but RPBE": {"on_each_member's_sign": {"agree": 3, "disagree": 0}, "on_each_pair's_order": {"agree": 0, "disagree": 0, "too_close_to_tell": 3}}, "all methods": {"on_each_member's_sign": {"agree": 3, "disagree": 0}, "on_each_pair's_order": {"agree": 0, "disagree": 0, "too_close_to_tell": 3}}, "r²SCAN+rVV10 against rev-vdW-DF2": {"on_each_member's_sign": {"agree": 3, "disagree": 0}, "on_each_pair's_order": {"agree": 0, "disagree": 0, "too_close_to_tell": 3}, "mean_difference": 0.0, "mean_absolute_difference_as_percent_of_the_mean_size": 0.0, "mean_absolute_difference_in_changes_between_members_as_percent_of_their_mean_size": null}, "optB88-vdW against rev-vdW-DF2": {"on_each_member's_sign": {"agree": 3, "disagree": 0}, "on_each_pair's_order": {"agree": 0, "disagree": 0, "too_close_to_tell": 3}, "mean_difference": 0.0, "mean_absolute_difference_as_percent_of_the_mean_size": 0.0, "mean_absolute_difference_in_changes_between_members_as_percent_of_their_mean_size": null}}}, {"quantity": "the lowest temperature at which the precursor by itself goes on depositing if its carbon can also become graphite with no barrier, in K", "methods_and_checks": ["Our own mean-field simulations of thermal ALD on one face of the film, every 25 °C from 50 to 650 °C, with rate constants from plane-wave DFT: rev-vdW-DF2's structures and vibrations, and each functional's single points. Doses are 10 Pa of the precursor for 2 s and 100 Pa of each co-reactant for 10 s. optB88-vdW is close kin to rev-vdW-DF2, and RPBE has no dispersion, which can give a molecule a false barrier to landing. The model has only the film's own surface and buries free carbon only where a quantity says so, so it can miss the decomposition that ends a real window. It assumes that by-products never return, so that an uphill cycle can run, that a dose of Si or B limits itself, and that just one layer of a compound film can react in a cycle, and mixes freely. It also assumes that H and a co-reactant's own species don't crowd the precursor's, though in DFT's layers they do. Many windows rest on that, so a note gives rev-vdW-DF2's value with shared crowding where it differs. Each cycle has its own list of steps, whose choice can change a carbon-bearing precursor's growth hundreds of times, and decide whether there is any. A full layer can jam, since a step's products need their whole size in it, which can give a false lack of growth. Growth can be very sensitive to those sizes: making one residue 7% smaller cut one cycle's a hundredfold, and giving fragments that differ only in H their own sizes, in place of one, moved some onsets by over 200 K, in several functionals alike. Growth counts as the film's where it's near its composition, the precursor doesn't go on depositing with its residues, and no one foreign solid stays favoured, with over one atom a nm² of its foreign elements on the face, through all the doses (in unlimited growth, the precursor's) of the last cycle, or of most of the last ones where they swing. One usually is after some dose, so a real film may be impure. Growth doesn't count as self-limited where a longer dose of the precursor, or of a co-reactant with Al or Zn, was found to raise the deposit steeply, to several layers. All four functionals put every checked deposition from a halide, a carbonyl or RuO4 too far uphill, by about half of its enthalpy's mean size, so a lack of growth, or etching, may be false even where they agree. This model missed our pass mark against published processes (70% of each outcome right, and temperatures within 50 K, better than guessing their median and 75% in order). So did an earlier version, whose cases guided its changes. It ran at its own doses, on flat faces, and is fitted to no case, but wasn't built blind to any. Growth counted, self-limited or not, at any temperature that the paper tried, unless one foreign solid stayed favoured. The figures are rev-vdW-DF2's. Its new cases are too few for a pass. Of 6 processes that grew the metal, it grew it in 3, but all of those are just old cases with one more dose. In 6 that grew an oxide or a nitride, it grew no metal, but nothing else either. For 7 precursors, its temperatures of decomposition were a mean 219 K from the published ones (42% of the absolute temperature; +162 K with its sign), or 120 K (23%; +40 K) if their carbon can become graphite, against 85 K for guessing their median. Many of the published ones are only upper bounds, and one is disputed. On the old cases, which are no test of the changes, it grew the metal in 19 of the 24 that did (RPBE in 4, and rev-vdW-DF2 in 2 if every adsorbate crowds every other), and wrongly in 3 of the 11 that didn't. It was off by 78 K (16%; +58 K) in 18 lowest reported temperatures of growth, against 47 K for guessing, and by 267 K (50%; +255 K) in 8 of decomposition, or 126 K (24%; +37 K) with graphite, against 86 K. Temperatures outside 50 to 650 °C count as those ends, and without graphite 9 of the 15 precursors didn't decompose below 650 °C. Most of the processes that grew the metal burn the ligands of Ru, Rh or Ir, and none confirms the model's growth from a chloride, or of a silicide or an aluminide. The model also missed our pass mark on published processes for Co, Cu, Ni, Pt, W and four nitrides, with no silicide or aluminide among them. They were listed beforehand, but the model was then changed after runs on closely related cycles, and a few weren't calculated. In rev-vdW-DF2 it grew the metal in 13 of 15 that did (7 if every adsorbate crowds every other, and 4 in RPBE), though two of those were only a Cu precursor's own decomposition. The count stayed at 13 until more of nitrogen's steps were added, which made it 14, but that came after these results had been seen, so the gain is no test. It grew the metal in just 2 of 12 more that had been set aside as poorer tests. It grew a conducting nitride in 2 of 10 that did, and only from 450 °C. Of 28 that gave an oxide, another nitride or nothing, it wrongly grew the conductor in 11 (4 with that crowding), and nothing in 14. With O₂ or O₃ as the only co-reactant, all 12 processes of Co, Cu, Ni and W really gave oxides, but it gave the metal in 7. It was off by a mean 122 K (23% of the absolute temperature; +89 K with its sign) in 11 lowest reported temperatures of growth, most of all on the nitrides, against 79 K for guessing their median. In 11 temperatures of decomposition, many only bounds and none on Cu or Ni, it was off by 264 K (51%; +264 K), or 135 K (26%; +84 K) with graphite, against 66 K. Those figures count as 650 °C the 2 that didn't grow below that, and the 7 that didn't decompose (1 with graphite)."], "members": [{"member": "Ru(0001)", "note": "No temperature can be given in RPBE. With shared crowding, 623 K. The precursor's carbon has no sink in the model's main runs, so any that stays shuts the face, and limits the growth by assumption. A lack of deposition by the precursor alone, or a window's upper end, is therefore no sign that it's stable. In the other limit, if its carbon can also become graphite with no barrier, which may be too easy, the precursor alone first goes on depositing at 375 °C in rev-vdW-DF2. Only bare C atoms and chains become graphite, so any other fragments can jam the face, and delay that by over 100 K.", "rev-vdW-DF2": 648.0, "r²SCAN+rVV10": 673.0, "optB88-vdW": 623.0}, {"member": "Ru(10-11)", "note": "No temperature can be given in RPBE. The precursor's carbon has no sink in the model's main runs, so any that stays shuts the face, and limits the growth by assumption. A lack of deposition by the precursor alone, or a window's upper end, is therefore no sign that it's stable. In the other limit, if its carbon can also become graphite with no barrier, which may be too easy, the precursor alone first goes on depositing at 325 °C in rev-vdW-DF2. Only bare C atoms and chains become graphite, so any other fragments can jam the face, and delay that by over 100 K.", "rev-vdW-DF2": 598.0, "r²SCAN+rVV10": 623.0, "optB88-vdW": 598.0}, {"member": "Ru(10-15)", "note": "In the model all sites are alike, and each fragment and top has the best place that was found, so on this face every site can act as the step's edge, and the terraces have no paths of their own. As the precursor lands, a ligand already lets go of much of its hold on the metal, so its binding includes that, and its first barriers aren't those of the whole molecule. Whether a search finds such a form is partly chance, and can make similar precursors' binding differ by over 2 eV. The precursor's carbon has no sink in the model's main runs, so any that stays shuts the face, and limits the growth by assumption. A lack of deposition by the precursor alone, or a window's upper end, is therefore no sign that it's stable. In the other limit, if its carbon can also become graphite with no barrier, which may be too easy, the precursor alone first goes on depositing at 300 °C in rev-vdW-DF2. Only bare C atoms and chains become graphite, so any other fragments can jam the face, and delay that by over 100 K.", "rev-vdW-DF2": 573.0, "r²SCAN+rVV10": 623.0, "optB88-vdW": 573.0, "RPBE": 573.0}], "agreement": {"margin": 25.0, "all methods but RPBE": {"on_each_member's_sign": {"agree": 3, "disagree": 0}, "on_each_pair's_order": {"agree": 1, "disagree": 0, "too_close_to_tell": 2}}, "all methods": {"on_each_member's_sign": {"agree": 3, "disagree": 0}, "on_each_pair's_order": {"agree": 1, "disagree": 0, "too_close_to_tell": 2}}, "r²SCAN+rVV10 against rev-vdW-DF2": {"on_each_member's_sign": {"agree": 3, "disagree": 0}, "on_each_pair's_order": {"agree": 2, "disagree": 0, "too_close_to_tell": 1}, "mean_difference": 33.3, "mean_absolute_difference_as_percent_of_the_mean_size": 5.5, "mean_absolute_difference_in_changes_between_members_as_percent_of_their_mean_size": 33.3}, "optB88-vdW against rev-vdW-DF2": {"on_each_member's_sign": {"agree": 3, "disagree": 0}, "on_each_pair's_order": {"agree": 1, "disagree": 0, "too_close_to_tell": 2}, "mean_difference": -8.33, "mean_absolute_difference_as_percent_of_the_mean_size": 1.4, "mean_absolute_difference_in_changes_between_members_as_percent_of_their_mean_size": 33.3}}}, {"quantity": "the width of the film's window of self-limited growth up to 400 °C, in K (25 for each temperature in it)", "methods_and_checks": ["Our own mean-field simulations of thermal ALD on one face of the film, every 25 °C from 50 to 650 °C, with rate constants from plane-wave DFT: rev-vdW-DF2's structures and vibrations, and each functional's single points. Doses are 10 Pa of the precursor for 2 s and 100 Pa of each co-reactant for 10 s. optB88-vdW is close kin to rev-vdW-DF2, and RPBE has no dispersion, which can give a molecule a false barrier to landing. The model has only the film's own surface and buries free carbon only where a quantity says so, so it can miss the decomposition that ends a real window. It assumes that by-products never return, so that an uphill cycle can run, that a dose of Si or B limits itself, and that just one layer of a compound film can react in a cycle, and mixes freely. It also assumes that H and a co-reactant's own species don't crowd the precursor's, though in DFT's layers they do. Many windows rest on that, so a note gives rev-vdW-DF2's value with shared crowding where it differs. Each cycle has its own list of steps, whose choice can change a carbon-bearing precursor's growth hundreds of times, and decide whether there is any. A full layer can jam, since a step's products need their whole size in it, which can give a false lack of growth. Growth can be very sensitive to those sizes: making one residue 7% smaller cut one cycle's a hundredfold, and giving fragments that differ only in H their own sizes, in place of one, moved some onsets by over 200 K, in several functionals alike. Growth counts as the film's where it's near its composition, the precursor doesn't go on depositing with its residues, and no one foreign solid stays favoured, with over one atom a nm² of its foreign elements on the face, through all the doses (in unlimited growth, the precursor's) of the last cycle, or of most of the last ones where they swing. One usually is after some dose, so a real film may be impure. Growth doesn't count as self-limited where a longer dose of the precursor, or of a co-reactant with Al or Zn, was found to raise the deposit steeply, to several layers. All four functionals put every checked deposition from a halide, a carbonyl or RuO4 too far uphill, by about half of its enthalpy's mean size, so a lack of growth, or etching, may be false even where they agree. This model missed our pass mark against published processes (70% of each outcome right, and temperatures within 50 K, better than guessing their median and 75% in order). So did an earlier version, whose cases guided its changes. It ran at its own doses, on flat faces, and is fitted to no case, but wasn't built blind to any. Growth counted, self-limited or not, at any temperature that the paper tried, unless one foreign solid stayed favoured. The figures are rev-vdW-DF2's. Its new cases are too few for a pass. Of 6 processes that grew the metal, it grew it in 3, but all of those are just old cases with one more dose. In 6 that grew an oxide or a nitride, it grew no metal, but nothing else either. For 7 precursors, its temperatures of decomposition were a mean 219 K from the published ones (42% of the absolute temperature; +162 K with its sign), or 120 K (23%; +40 K) if their carbon can become graphite, against 85 K for guessing their median. Many of the published ones are only upper bounds, and one is disputed. On the old cases, which are no test of the changes, it grew the metal in 19 of the 24 that did (RPBE in 4, and rev-vdW-DF2 in 2 if every adsorbate crowds every other), and wrongly in 3 of the 11 that didn't. It was off by 78 K (16%; +58 K) in 18 lowest reported temperatures of growth, against 47 K for guessing, and by 267 K (50%; +255 K) in 8 of decomposition, or 126 K (24%; +37 K) with graphite, against 86 K. Temperatures outside 50 to 650 °C count as those ends, and without graphite 9 of the 15 precursors didn't decompose below 650 °C. Most of the processes that grew the metal burn the ligands of Ru, Rh or Ir, and none confirms the model's growth from a chloride, or of a silicide or an aluminide. The model also missed our pass mark on published processes for Co, Cu, Ni, Pt, W and four nitrides, with no silicide or aluminide among them. They were listed beforehand, but the model was then changed after runs on closely related cycles, and a few weren't calculated. In rev-vdW-DF2 it grew the metal in 13 of 15 that did (7 if every adsorbate crowds every other, and 4 in RPBE), though two of those were only a Cu precursor's own decomposition. The count stayed at 13 until more of nitrogen's steps were added, which made it 14, but that came after these results had been seen, so the gain is no test. It grew the metal in just 2 of 12 more that had been set aside as poorer tests. It grew a conducting nitride in 2 of 10 that did, and only from 450 °C. Of 28 that gave an oxide, another nitride or nothing, it wrongly grew the conductor in 11 (4 with that crowding), and nothing in 14. With O₂ or O₃ as the only co-reactant, all 12 processes of Co, Cu, Ni and W really gave oxides, but it gave the metal in 7. It was off by a mean 122 K (23% of the absolute temperature; +89 K with its sign) in 11 lowest reported temperatures of growth, most of all on the nitrides, against 79 K for guessing their median. In 11 temperatures of decomposition, many only bounds and none on Cu or Ni, it was off by 264 K (51%; +264 K), or 135 K (26%; +84 K) with graphite, against 66 K. Those figures count as 650 °C the 2 that didn't grow below that, and the 7 that didn't decompose (1 with graphite)."], "members": [{"member": "Ru(0001)", "note": "The precursor's carbon has no sink in the model's main runs, so any that stays shuts the face, and limits the growth by assumption. A lack of deposition by the precursor alone, or a window's upper end, is therefore no sign that it's stable. In the other limit, if its carbon can also become graphite with no barrier, which may be too easy, the precursor alone first goes on depositing at 375 °C in rev-vdW-DF2. Only bare C atoms and chains become graphite, so any other fragments can jam the face, and delay that by over 100 K. At 375 to 400 and 450 °C in rev-vdW-DF2; 500 °C in r²SCAN+rVV10; 350 to 400 °C in optB88-vdW the cycles don't settle, but swing, and their mean is given. Such swings need the model's uniform layer, and may not be real.", "rev-vdW-DF2": 0.0, "r²SCAN+rVV10": 0.0, "optB88-vdW": 25.0, "RPBE": 0.0}, {"member": "Ru(10-11)", "note": "With shared crowding, 0 K. The precursor's own deposition leaves 0 K of rev-vdW-DF2's window if its carbon can also become graphite with no barrier. At 400 °C rev-vdW-DF2 favours solid C after RuCp2, by 0.86 eV an atom. The model keeps such atoms on top, for another dose to remove, so a real film may be less pure, or that solid. The precursor's carbon has no sink in the model's main runs, so any that stays shuts the face, and limits the growth by assumption. A lack of deposition by the precursor alone, or a window's upper end, is therefore no sign that it's stable. In the other limit, if its carbon can also become graphite with no barrier, which may be too easy, the precursor alone first goes on depositing at 325 °C in rev-vdW-DF2. Only bare C atoms and chains become graphite, so any other fragments can jam the face, and delay that by over 100 K.", "rev-vdW-DF2": 50.0, "r²SCAN+rVV10": 25.0, "optB88-vdW": 25.0, "RPBE": 0.0}, {"member": "Ru(10-15)", "note": "In the model all sites are alike, and each fragment and top has the best place that was found, so on this face every site can act as the step's edge, and the terraces have no paths of their own. As the precursor lands, a ligand already lets go of much of its hold on the metal, so its binding includes that, and its first barriers aren't those of the whole molecule. Whether a search finds such a form is partly chance, and can make similar precursors' binding differ by over 2 eV. The precursor's carbon has no sink in the model's main runs, so any that stays shuts the face, and limits the growth by assumption. A lack of deposition by the precursor alone, or a window's upper end, is therefore no sign that it's stable. In the other limit, if its carbon can also become graphite with no barrier, which may be too easy, the precursor alone first goes on depositing at 300 °C in rev-vdW-DF2. Only bare C atoms and chains become graphite, so any other fragments can jam the face, and delay that by over 100 K.", "rev-vdW-DF2": 0.0, "r²SCAN+rVV10": 0.0, "optB88-vdW": 0.0, "RPBE": 0.0}], "agreement": {"margin": 25.0, "all methods but RPBE": {"on_each_member's_sign": {"agree": 0, "disagree": 0, "too_close_to_tell": 3}, "on_each_pair's_order": {"agree": 0, "disagree": 0, "too_close_to_tell": 3}}, "all methods": {"on_each_member's_sign": {"agree": 0, "disagree": 0, "too_close_to_tell": 3}, "on_each_pair's_order": {"agree": 0, "disagree": 0, "too_close_to_tell": 3}}, "r²SCAN+rVV10 against rev-vdW-DF2": {"on_each_member's_sign": {"agree": 0, "disagree": 0, "too_close_to_tell": 3}, "on_each_pair's_order": {"agree": 0, "disagree": 0, "too_close_to_tell": 3}, "mean_difference": -8.33, "mean_absolute_difference_as_percent_of_the_mean_size": null, "mean_absolute_difference_in_changes_between_members_as_percent_of_their_mean_size": 50.0}, "optB88-vdW against rev-vdW-DF2": {"on_each_member's_sign": {"agree": 0, "disagree": 0, "too_close_to_tell": 3}, "on_each_pair's_order": {"agree": 0, "disagree": 0, "too_close_to_tell": 3}, "mean_difference": 0.0, "mean_absolute_difference_as_percent_of_the_mean_size": null, "mean_absolute_difference_in_changes_between_members_as_percent_of_their_mean_size": 100.0}, "RPBE against rev-vdW-DF2": {"on_each_member's_sign": {"agree": 0, "disagree": 0, "too_close_to_tell": 3}, "on_each_pair's_order": {"agree": 0, "disagree": 0, "too_close_to_tell": 3}, "mean_difference": -16.7, "mean_absolute_difference_as_percent_of_the_mean_size": null, "mean_absolute_difference_in_changes_between_members_as_percent_of_their_mean_size": 100.0}}}]}